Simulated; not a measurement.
{"material": "Fm-3m Au(111) on R-3m RbLuSe₂(10-14)", "family": "metals on semiconductors and insulators", "design": {"substrate": "RbLuSe2", "film": "Au", "fit": 1}, "method": "One abrupt interface between two stoichiometric slabs in vacuum, at 0 K, with the film strained to the substrate. Indices are on the axes of each space group's standard setting. Each crystal was relaxed beforehand in r²SCAN+rVV10 in VASP. The learned potential PET-MAD ranked its faces and endings, and with D3 chose the arrangement, and but for magnetic metals and some other magnets set the film's thinning and inner displacements and each slab's far face, which DFT holds as they are. r²SCAN+rVV10 in our DFT code (PAW, 480 eV, dipole correction) relaxed up to 6 Å on each side of the interface, and the same atoms of each slab alone, for up to three pairs of endings. The values are those of the pair with the highest work of separation less the cost of its two cuts, which is the potential's less what the bare slabs gain in DFT. Band edges are those of the unstrained bulk crystals in HSE06, plus any spin–orbit shift from r²SCAN in VASP, lined up by the atoms' potentials in each slab's middle, and followed to the interface along any field there.", "check_against_measurements": {"summary": "The barriers were compared with published measurements on 249 pairs, whatever face was measured and with a pair's two barriers related by its measured gap, and were 0.45 eV off for electrons and 0.53 for holes (root mean square), with the largest misses on wide gaps. Their differences between two substrates under one metal beat predicting none, though for electrons only narrowly without the gaps of over 5 eV, but those between two metals on one substrate didn't: they were 0.44 eV off against 0.38, though 70% of those measured at 0.2 eV or more had the right sign. The works were compared with those of 62 pairs, mostly from liquid drops on ceramics or glass and then raised by 28% (the median by which the solid metals' calculated surface energies exceed their liquids' measured surface tensions), and were 0.76 J/m² too high on average, most of all on nitrides, SiC and diamond, and their differences were worse than predicting none (1.04 against 0.54 J/m²). The dipole is unchecked. Where two metals' barriers were calculated to differ by 0.65 eV or more, the measured difference was typically a third of that, so a ranking of metals is the calculation's, and may not hold in real contacts. The 25 electron barriers that were calculated at 0.6 eV or less, with 1.5 eV or more for holes, were 0.5 eV too low on average. About a fifth of the library was added after this comparison: most of its magnets, ordered alloys and semimetals, every crystal of over 24 atoms, and those with Pr, Nd or a noble gas. Eleven electron barriers with those metals, seven of them Cr's, were then 0.77 eV off, or 0.43 without Cr on BN, which was 2.2 eV too low. Three more were stopped unfinished.", "properties": {"electron barrier": {"bar": "missed, with an error in a change of substrate of 0.63 eV, against a bar of 0.40 and 1.31 for predicting no change", "least_change_taken_as_resolved": "0.65 eV"}, "hole barrier": {"bar": "missed, with an error in a change of substrate of 0.80 eV, against a bar of 0.40 and 1.71 for predicting no change", "least_change_taken_as_resolved": "0.8 eV"}}, "failed": {"a barrier's change between two metals on one substrate": "an error of 0.44 eV, against a bar of 0.40 and 0.38 for predicting no change", "work of separation": "an error in a change of 1.04 J/m², against a bar of 0.45 and 0.54 for predicting no change"}}, "warnings": ["The 4f electrons of Lu are held in the core, as for a trivalent atom, by pslibrary's PAW files with an added f projector that was set by agreement with VASP.", "Nothing tests how far the two crystals would react in time, or whether this interface could be grown. Other faces, endings or oxygen contents can give very different values."], "caution": "Some of these results are doubtful; see the notes after them.", "substrate": {"formula": "RbLuSe2", "space_group": "R-3m", "lattice_lengths_A": [4.111, 4.111, 23.668], "face": "(10-14)", "cells_in_the_ending": 1, "outer_planes_before_relaxing": "RbLuSe, Se at 0.5 Å", "on_the_relaxed_bare_face": "each element's outermost atom lies at a depth of 0.0 Å for Rb, 0.0 Å for Se and 0.6 Å for Lu", "hse06_gap_eV": 2.65, "r2scan_rvv10_gap_without_spin_orbit_coupling_eV": 2.34, "spin_orbit_coupling_included": true, "bare_ionisation_energy_eV": 4.75, "bare_electron_affinity_eV": 2.1}, "film": {"formula": "Au", "space_group": "Fm-3m", "lattice_lengths_A": [4.112, 4.112, 4.112], "face": "(111)", "cells_in_the_ending": 1, "outer_planes_before_relaxing": "Au, Au at 2.4 Å", "note": "The lattice lengths are the unstrained crystal's, and the bare levels the strained film's.", "bare_work_function_eV": 5.3}, "fit": "16 cells of Au(111) on 3 of RbLuSe₂(10-14), with [2-1-1] along [3-2-1-1], in 113.6 Å² and 152 atoms; the film is strained by +0.1% and −3.2% in the plane and +2.1% along its normal", "values": {"electron_barrier_eV": 1.52, "hole_barrier_eV": 1.14, "work_of_separation_J_per_m2": 0.82, "shortest_distance_across_A": 2.64, "interface_dipole_eV": 1.69}, "standard_errors": {}, "definitions": {"electron_barrier_eV": "The substrate's conduction edge less the Fermi level.", "hole_barrier_eV": "The Fermi level less the substrate's valence edge.", "work_of_separation_J_per_m2": "The energy to part the interface into two relaxed slabs, with the film still strained.", "shortest_distance_across_A": "The shortest distance between an atom of the substrate and one of the film.", "interface_dipole_eV": "How far joining raises the film's levels against the substrate's, from where a common vacuum level puts them."}, "search": ["the learned potential PET-MAD, with D3's dispersion, relaxed 32 placings, and has a work of separation of 0.75 J/m² for this one", "RbLuSe₂ ends, before relaxing and in one cell of its face, in RbLuSe, Se at 0.5 Å"], "other_endings": [], "bonding": "shortest distance across 2.64 Å (Au–Se, the film's atom first); contacts within 1.17 times their covalent radii and 0.7 Å of both atoms' shortest: Au–Se 2.6 per nm² at 2.64–2.71 Å, Au–Lu 6.2 per nm² at 2.97–3.54 Å, Au–Rb 8.8 per nm² at 3.25–3.95 Å", "structure": {"cell_A": [[4.111, 9.207, 0.0], [-12.333, 0.0, 0.0], [0.0, 0.0, 43.2]], "symbols": "Se Rb Lu Se Se Rb Lu Se Se Rb Lu Se Se Rb Lu Se Se Rb Lu Se Se Rb Lu Se Se Rb Lu Se Se Rb Lu Se Se Rb Lu Se Se Rb Lu Se Se Rb Lu Se Se Rb Lu Se Se Rb Lu Se Se Rb Lu Se Se Rb Lu Se Se Rb Lu Se Se Rb Lu Se Se Rb Lu Se Au Au Au Au Au Au Au Au Au Au Au Au Au Au Au Au Au Au Au Au Au Au Au Au Au Au Au Au Au Au Au Au Au Au Au Au Au Au Au Au Au Au Au Au Au Au Au Au Au Au Au Au Au Au Au Au Au Au Au Au Au Au Au Au Au Au Au Au Au Au Au Au Au Au Au Au Au Au Au Au", "substrate_atoms": 72, "positions_from_the_learned_potential_A": [[-4.11, 2.72, 7.48], [-2.05, 9.16, 7.46], [-6.17, 4.48, 8.0], [-4.11, 6.46, 7.95], [-6.17, 4.55, 10.69], [-4.11, 1.83, 10.75], [-4.11, 6.52, 10.77], [-6.17, 8.41, 10.99], [-4.11, 6.39, 13.62], [-6.17, 3.7, 13.85], [-6.17, 8.3, 13.85], [-4.11, 1.02, 14.08], [-6.17, 8.22, 16.67], [-4.11, 5.54, 16.9], [-4.11, 0.93, 16.9], [-6.17, 2.85, 17.13], [-4.11, 0.81, 19.71], [-6.16, 7.36, 19.99], [-6.17, 2.75, 19.97], [-4.11, 4.67, 20.2], [-6.16, 2.6, 22.73], [-4.1, 9.18, 22.99], [-8.22, 4.49, 23.04], [-6.14, 6.44, 23.25], [0.0, 2.72, 7.48], [2.06, 9.16, 7.46], [-2.06, 4.48, 8.0], [0.0, 6.46, 7.95], [-2.05, 4.55, 10.69], [0.0, 1.83, 10.75], [-0.0, 6.52, 10.77], [-2.06, 8.41, 10.99], [-0.0, 6.39, 13.62], [-2.06, 3.7, 13.85], [-2.06, 8.3, 13.85], [-0.0, 1.02, 14.08], [-2.06, 8.22, 16.67], [-0.0, 5.54, 16.9], [-0.0, 0.93, 16.9], [-2.06, 2.85, 17.13], [0.0, 0.82, 19.7], [-2.06, 7.34, 20.0], [-2.07, 2.75, 19.97], [-0.0, 4.68, 20.18], [-2.04, 2.6, 22.74], [0.01, 9.16, 23.01], [-4.1, 4.5, 23.06], [-2.07, 6.4, 23.24], [-8.22, 2.72, 7.48], [-6.16, 9.16, 7.46], [-10.28, 4.48, 8.0], [-8.22, 6.46, 7.95], [-10.28, 4.55, 10.69], [-8.22, 1.83, 10.75], [-8.22, 6.52, 10.77], [2.05, 8.41, 10.99], [-8.22, 6.39, 13.62], [-10.28, 3.7, 13.85], [2.06, 8.3, 13.85], [-8.22, 1.02, 14.08], [2.06, 8.22, 16.67], [-8.22, 5.54, 16.9], [-8.22, 0.93, 16.9], [-10.28, 2.85, 17.13], [-8.22, 0.82, 19.7], [2.05, 7.35, 19.96], [-10.28, 2.75, 19.96], [-8.22, 4.68, 20.19], [-10.27, 2.6, 22.74], [-8.22, 9.16, 22.99], [0.02, 4.5, 23.01], [2.05, 6.42, 23.17], [-3.58, 4.43, 35.74], [-5.21, 4.23, 33.25], [-4.28, 2.89, 30.83], [-3.6, 4.43, 28.31], [-5.24, 4.19, 25.89], [-1.27, 6.16, 35.74], [-2.9, 5.96, 33.25], [-1.96, 4.62, 30.83], [-1.31, 6.13, 28.39], [-2.91, 5.96, 25.8], [-1.53, 9.04, 35.74], [-3.16, 8.84, 33.25], [-2.22, 7.5, 30.83], [-1.54, 9.03, 28.47], [-3.19, 8.87, 26.08], [-3.32, 1.55, 35.74], [-4.96, 1.36, 33.25], [-4.02, 0.01, 30.83], [-3.35, 1.57, 28.43], [-5.01, 1.35, 25.99], [-1.01, 3.28, 35.74], [-2.64, 3.08, 33.25], [-1.71, 1.74, 30.83], [-1.05, 3.28, 28.4], [-2.7, 3.05, 25.83], [1.3, 5.01, 35.74], [-0.33, 4.81, 33.25], [0.61, 3.47, 30.83], [1.28, 5.0, 28.35], [-0.35, 4.75, 25.93], [-8.72, 6.73, 35.74], [1.98, 6.54, 33.25], [-9.41, 5.19, 30.83], [-8.76, 6.68, 28.39], [1.95, 6.55, 25.85], [1.04, 7.88, 35.74], [-0.59, 7.69, 33.25], [0.35, 6.34, 30.83], [1.04, 7.84, 28.4], [-0.62, 7.71, 26.06], [-0.76, 0.4, 35.74], [-2.39, 0.21, 33.25], [2.66, 8.07, 30.83], [-0.78, 0.41, 28.47], [-2.41, 0.23, 26.02], [-10.78, 2.13, 35.74], [-0.07, 1.93, 33.25], [-11.47, 0.59, 30.83], [-10.8, 2.14, 28.42], [-0.11, 1.93, 25.94], [-8.46, 3.86, 35.74], [-10.1, 3.66, 33.25], [-9.16, 2.32, 30.83], [-8.49, 3.84, 28.38], [-10.13, 3.62, 25.85], [-6.15, 5.58, 35.74], [-7.78, 5.38, 33.25], [-6.84, 4.04, 30.83], [-6.18, 5.57, 28.37], [-7.84, 5.31, 25.92], [-6.41, 8.46, 35.74], [-8.04, 8.26, 33.25], [-7.1, 6.92, 30.83], [-6.4, 8.43, 28.42], [-8.09, 8.28, 26.11], [-8.21, 0.98, 35.74], [-9.84, 0.78, 33.25], [-4.79, 8.65, 30.83], [-8.23, 0.98, 28.45], [-9.88, 0.76, 25.98], [-5.89, 2.71, 35.74], [-7.53, 2.51, 33.25], [-6.59, 1.17, 30.83], [-5.92, 2.72, 28.41], [-7.58, 2.48, 25.87], [-3.84, 7.31, 35.74], [-5.47, 7.11, 33.25], [-4.53, 5.77, 30.83], [-3.87, 7.25, 28.33], [-5.54, 7.09, 25.86]], "relaxed_positions_A": [[-4.11, 2.72, 7.48], [-2.05, 9.16, 7.46], [-6.17, 4.48, 8.0], [-4.11, 6.46, 7.95], [-6.17, 4.55, 10.69], [-4.11, 1.83, 10.75], [-4.11, 6.52, 10.77], [-6.17, 8.41, 10.99], [-4.11, 6.39, 13.62], [-6.17, 3.7, 13.85], [-6.17, 8.3, 13.85], [-4.11, 1.02, 14.08], [-6.17, 8.22, 16.67], [-4.11, 5.54, 16.9], [-4.11, 0.93, 16.9], [-6.17, 2.85, 17.13], [-4.12, 0.84, 19.7], [-6.17, 7.38, 19.98], [-6.17, 2.76, 19.94], [-4.12, 4.68, 20.2], [-6.18, 2.64, 22.73], [-4.12, 9.2, 22.98], [-8.23, 4.5, 23.01], [-6.15, 6.43, 23.26], [0.0, 2.72, 7.48], [2.06, 9.16, 7.46], [-2.06, 4.48, 8.0], [0.0, 6.46, 7.95], [-2.05, 4.55, 10.69], [0.0, 1.83, 10.75], [-0.0, 6.52, 10.77], [-2.06, 8.41, 10.99], [0.0, 6.39, 13.62], [-2.06, 3.7, 13.85], [-2.06, 8.3, 13.85], [0.0, 1.02, 14.08], [-2.06, 8.22, 16.67], [0.0, 5.54, 16.9], [0.0, 0.93, 16.9], [-2.06, 2.85, 17.13], [-0.0, 0.85, 19.7], [-2.07, 7.37, 19.98], [-2.07, 2.76, 19.94], [-0.01, 4.68, 20.19], [-2.06, 2.63, 22.73], [-0.0, 9.19, 23.0], [-4.11, 4.51, 23.01], [-2.08, 6.4, 23.24], [-8.22, 2.72, 7.48], [-6.16, 9.16, 7.46], [-10.28, 4.48, 8.0], [-8.22, 6.46, 7.95], [-10.28, 4.55, 10.69], [-8.22, 1.83, 10.75], [-8.22, 6.52, 10.77], [2.05, 8.41, 10.99], [-8.22, 6.39, 13.62], [-10.28, 3.7, 13.85], [2.06, 8.3, 13.85], [-8.22, 1.02, 14.08], [2.06, 8.22, 16.67], [-8.22, 5.54, 16.9], [-8.22, 0.93, 16.9], [-10.28, 2.85, 17.13], [-8.23, 0.85, 19.7], [2.05, 7.38, 19.95], [-10.28, 2.76, 19.94], [-8.22, 4.69, 20.21], [-10.28, 2.64, 22.73], [-8.23, 9.2, 23.0], [-0.0, 4.51, 22.99], [2.04, 6.42, 23.18], [-3.58, 4.44, 35.7], [-5.21, 4.24, 33.21], [-4.27, 2.9, 30.78], [-3.59, 4.42, 28.29], [-5.21, 4.19, 25.88], [-1.26, 6.17, 35.7], [-2.89, 5.97, 33.21], [-1.96, 4.63, 30.78], [-1.3, 6.12, 28.38], [-2.91, 5.95, 25.78], [-1.52, 9.04, 35.7], [-3.15, 8.85, 33.21], [-2.21, 7.51, 30.78], [-1.53, 9.02, 28.44], [-3.18, 8.86, 26.08], [-3.32, 1.56, 35.7], [-4.95, 1.37, 33.21], [-4.01, 0.02, 30.78], [-3.34, 1.57, 28.4], [-4.99, 1.34, 25.99], [-1.01, 3.29, 35.7], [-2.64, 3.09, 33.21], [-1.7, 1.75, 30.78], [-1.04, 3.27, 28.38], [-2.68, 3.04, 25.77], [1.31, 5.02, 35.7], [-0.32, 4.82, 33.21], [0.61, 3.48, 30.78], [1.29, 4.99, 28.33], [-0.34, 4.74, 25.93], [-8.71, 6.74, 35.7], [1.99, 6.55, 33.21], [-9.41, 5.2, 30.78], [-8.74, 6.68, 28.37], [1.95, 6.53, 25.82], [1.05, 7.89, 35.7], [-0.58, 7.7, 33.21], [0.36, 6.35, 30.78], [1.05, 7.83, 28.38], [-0.62, 7.68, 26.04], [-0.75, 0.41, 35.7], [-2.38, 0.22, 33.21], [2.67, 8.08, 30.78], [-0.77, 0.41, 28.44], [-2.41, 0.21, 26.02], [-10.77, 2.14, 35.7], [-0.07, 1.94, 33.21], [-11.46, 0.6, 30.78], [-10.79, 2.14, 28.39], [-0.1, 1.91, 25.95], [-8.46, 3.87, 35.7], [-10.09, 3.67, 33.21], [-9.15, 2.33, 30.78], [-8.49, 3.82, 28.36], [-10.12, 3.6, 25.79], [-6.14, 5.59, 35.7], [-7.78, 5.39, 33.21], [-6.84, 4.05, 30.78], [-6.17, 5.56, 28.36], [-7.84, 5.29, 25.91], [-6.4, 8.47, 35.7], [-8.03, 8.27, 33.21], [-7.09, 6.93, 30.78], [-6.39, 8.41, 28.41], [-8.08, 8.26, 26.11], [-8.2, 0.99, 35.7], [-9.83, 0.79, 33.21], [-4.78, 8.66, 30.78], [-8.22, 0.98, 28.42], [-9.87, 0.74, 25.99], [-5.89, 2.71, 35.7], [-7.52, 2.52, 33.21], [-6.58, 1.18, 30.78], [-5.92, 2.71, 28.39], [-7.56, 2.48, 25.84], [-3.83, 7.32, 35.7], [-5.46, 7.12, 33.21], [-4.53, 5.78, 30.78], [-3.86, 7.23, 28.31], [-5.54, 7.07, 25.82]], "largest_force_eV_per_A": 0.038}, "notes_on_the_results": {"known_limit": "Against measurements of liquid metals on crystals with a gap, this method's works of separation did worse than predicting no change. They are those of ideal, clean faces, and can be many times the measured ones, above all on diamond, SiC and nitrides. Where our DFT code holds a lanthanide's 4f shell in the core, it uses pslibrary's PAW files with an added f projector. That projector was set by agreement with VASP, so a repeat in VASP isn't wholly independent. "}, "run_times": ["structure search with the learned potential PET-MAD and D3 (152 atoms): 151 s on 16 vCPUs (AMD EPYC).", "r²SCAN+rVV10 potentials and edges of a bulk crystal in our DFT code (4 atoms): 6 s on 16 vCPUs (AMD EPYC).", "HSE06 band edges of a bulk crystal in our DFT code (4 atoms): 39 s on 16 vCPUs (AMD EPYC).", "r²SCAN+rVV10 relaxation of a slab in our DFT code, 2 runs (72 to 152 atoms): 153 to 3,824 s each on 16 vCPUs (AMD EPYC, Intel Xeon).", "r²SCAN+rVV10 single point of a slab in our DFT code (152 atoms): 1,735 s on 60 vCPUs (AMD EPYC).", "r²SCAN+rVV10 single point of a slab in our DFT code (72 atoms): 719 s on 16 vCPUs (AMD EPYC).", "r²SCAN+rVV10 relaxation of a slab in our DFT code (80 atoms): 101 s on 16 vCPUs (Intel Xeon).", "r²SCAN+rVV10 single point of a slab in our DFT code (80 atoms): 119 s on 16 vCPUs (AMD EPYC)."]}